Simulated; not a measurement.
{"material": "I-4 ZnGa₂Te₄(100) on Ia-3d Y₃Al₅O₁₂(100)", "family": "junctions of semiconductors and insulators", "design": {"substrate": "Y3Al5O12", "film": "ZnGa2Te4", "fit": 1}, "method": "One abrupt interface between two stoichiometric slabs in vacuum, at 0 K, with the film strained to the substrate. Indices are on the axes of each space group's standard setting. Each crystal was relaxed beforehand in r²SCAN+rVV10 in VASP. The learned potential PET-MAD ranked its faces and endings, and with D3 chose the arrangement, and but for magnetic metals and some other magnets set the film's thinning and inner displacements and each slab's far face, which DFT holds as they are. r²SCAN+rVV10 in our DFT code (PAW, 480 eV, dipole correction) relaxed up to 6 Å on each side of the interface, and the same atoms of each slab alone, for up to three pairs of endings. The values are those of the pair with the highest work of separation less the cost of its two cuts, which is the potential's less what the bare slabs gain in DFT. Band edges are those of the unstrained bulk crystals in HSE06, plus any spin–orbit shift from r²SCAN in VASP, lined up by the atoms' potentials in each slab's middle, and followed to the interface along any field there.", "check_against_measurements": {"summary": "The valence offsets were compared with published measurements on 103 pairs, whatever face was measured, and the conduction offsets on 40, many of them derived from measured gaps. They were 0.91 and 0.93 eV off (root mean square). Half of the valence offsets were within 0.38 eV, but 19 missed by over 1 eV, and the worst by 3.9 eV. Sorted afterwards, those with a face that is said to be made neutral by a partly filled plane, or with a warning of a field, did no better than predicting no change, and those with a gap of over 6 eV were about 1.2 eV off. The work and the dipole are unchecked. About a fifth of the library was added after this comparison: most of its magnets, ordered alloys and semimetals, every crystal of over 24 atoms, and those with Pr, Nd or a noble gas.", "properties": {"valence offset": {"bar": "missed, with a mean error in a change of 0.92 eV, against a bar of 0.35 and 1.76 for predicting no change", "least_change_taken_as_resolved": "0.95 eV"}, "conduction offset": {"bar": "missed, with a mean error in a change of 0.70 eV, against a bar of 0.35 and 1.42 for predicting no change", "least_change_taken_as_resolved": "0.95 eV"}}}, "known_limit": "Our DFT code often warns that a k-mesh, which is shifted off Γ, lacks the crystal's symmetry. For 107 bulk crystals with that warning, the HSE06 gaps were within 0.1 eV of VASP's. Its effect on the slabs is untested.", "warnings": ["Only those faces of Y₃Al₅O₁₂ that have small cells were tried, so it may have one of lower energy.", "Nothing tests how far the two crystals would react in time, or whether this interface could be grown. Other faces, endings or oxygen contents can give very different values."], "caution": "Some of these results are doubtful; see the notes after them.", "substrate": {"formula": "Y3Al5O12", "space_group": "Ia-3d", "lattice_lengths_A": [11.98, 11.98, 11.98], "face": "(100)", "cells_in_the_ending": 1, "outer_planes_before_relaxing": "YAlO, O₃ at 0.6 Å, O₈ at 1.3 Å, Y₄Al₈ at 1.8 Å (the cut goes through a plane of Y₂Al₂O₄, and leaves it partly filled, with YAlO)", "on_the_relaxed_bare_face": "each element's outermost atom lies at a depth of 0.0 Å for O, 0.3 Å for Y and 0.6 Å for Al", "hse06_gap_eV": 6.25, "r2scan_rvv10_gap_without_spin_orbit_coupling_eV": 5.06, "spin_orbit_coupling_included": true, "bare_ionisation_energy_eV": 7.69, "bare_electron_affinity_eV": 1.44}, "film": {"formula": "ZnGa2Te4", "space_group": "I-4", "lattice_lengths_A": [5.977, 5.977, 11.822], "face": "(100)", "cells_in_the_ending": 1, "outer_planes_before_relaxing": "Te₂, ZnGa₂ at 1.6 Å, Te₄ at 3.1 Å (the cut goes through a plane of Te₄, and leaves it partly filled, with Te₂)", "on_the_relaxed_bare_face": "each element's outermost atom lies at a depth of 0.0 Å for Te, 1.5 Å for Ga and 2.0 Å for Zn", "note": "The lattice lengths are the unstrained crystal's, and the bare levels the strained film's.", "hse06_gap_eV": 1.54, "r2scan_rvv10_gap_without_spin_orbit_coupling_eV": 1.39, "spin_orbit_coupling_included": true, "bare_ionisation_energy_eV": 5.7, "bare_electron_affinity_eV": 4.16}, "fit": "2 cells of ZnGa₂Te₄(100) on 1 of Y₃Al₅O₁₂(100), with [010] along [001], in 143.5 Å² and 392 atoms; the film is strained by +1.3% and +0.2% in the plane and −0.7% along its normal", "values": {"valence_offset_eV": 2.38, "conduction_offset_eV": -2.33, "work_of_separation_J_per_m2": 0.57, "shortest_distance_across_A": 1.76, "interface_dipole_eV": 0.39, "alignment": "straddling (type I), with the lower conduction edge in ZnGa₂Te₄ and the higher valence edge in ZnGa₂Te₄"}, "standard_errors": {}, "definitions": {"valence_offset_eV": "The film's valence edge less the substrate's.", "conduction_offset_eV": "The film's conduction edge less the substrate's.", "work_of_separation_J_per_m2": "The energy to part the interface into two relaxed slabs, with the film still strained.", "shortest_distance_across_A": "The shortest distance between an atom of the substrate and one of the film.", "interface_dipole_eV": "How far joining raises the film's levels against the substrate's, from where a common vacuum level puts them."}, "search": ["the learned potential PET-MAD, with D3's dispersion, relaxed 64 placings, and has a work of separation of 0.60 J/m² for this one", "Y₃Al₅O₁₂ ends, before relaxing and in one cell of its face, in YAlO, O₃ at 0.6 Å, O₈ at 1.3 Å, Y₄Al₈ at 1.8 Å (the cut goes through a plane of Y₂Al₂O₄, and leaves it partly filled, with YAlO)", "ZnGa₂Te₄ ends, before relaxing and in one cell of its face, in Te₂, ZnGa₂ at 1.6 Å, Te₄ at 3.1 Å (the cut goes through a plane of Te₄, and leaves it partly filled, with Te₂)"], "other_endings": [], "bonding": "shortest distance across 1.76 Å (Ga–O, the film's atom first); contacts within 1.17 times their covalent radii and 0.7 Å of both atoms' shortest: Ga–O 0.7 per nm² at 1.76 Å, Te–Al 0.7 per nm² at 2.70 Å, Te–Y 0.7 per nm² at 3.43 Å", "structure": {"cell_A": [[11.98, 0.0, 0.0], [0.0, 11.98, 0.0], [0.0, 0.0, 60.48]], "symbols": "O Y Al O O O O O O O O O O O Y Y Y Y Al Al Al Al Al Al Al Al O O O O O O O O O O O O Y Y Al Al O O O O O O O O O O O O Y Y Y Y Al Al Al Al Al Al Al Al O O O O O O O O O O O O Y Y Al Al O O O O O O O O O O O O Y Y Y Y Al Al Al Al Al Al Al Al O O O O O O O O O O O O Y Y Al Al O O O O O O O O O O O O Y Y Y Y Al Al Al Al Al Al Al Al O O O O O O O O O O O O Y Y Al Al O O O O O O O O O O O O Y Y Y Y Al Al Al Al Al Al Al Al O O O O O O O O O O O O Y Y Al Al O O O O O O O O O O O O Y Y Y Y Al Al Al Al Al Al Al Al O O O O O O O O O O O O Y Y Al Al O O O O O O O O O O O O Y Y Y Y Al Al Al Al Al Al Al Al O O O O O O O O O O O Y Al O Te Te Zn Ga Ga Te Te Te Te Zn Ga Ga Te Te Te Te Zn Ga Ga Te Te Te Te Zn Ga Ga Te Te Te Te Zn Ga Ga Te Te Te Te Zn Ga Ga Te Te Te Te Zn Ga Ga Te Te Te Te Zn Ga Ga Te Te Te Te Zn Ga Ga Te Te Te Te Zn Ga Ga Te Te Te Te Zn Ga Ga Te Te Te Te Zn Ga Ga Te Te Te Te Zn Ga Ga Te Te Te Te Zn Ga Ga Te Te Te Te Zn Ga Ga Te Te Te Te Zn Ga Ga Te Te", "substrate_atoms": 280, "positions_from_the_learned_potential_A": [[3.44, 8.16, 6.87], [3.05, 6.22, 7.15], [8.24, 7.06, 7.53], [5.26, 6.11, 7.52], [0.71, 5.68, 7.46], [6.47, 0.23, 7.41], [1.26, 9.34, 8.05], [10.67, 3.39, 8.12], [4.76, 2.68, 8.21], [7.06, 8.28, 7.79], [2.22, 1.45, 8.36], [8.18, 5.45, 8.07], [9.74, 7.79, 7.96], [3.8, 10.69, 8.46], [6.05, 10.54, 8.55], [0.18, 7.47, 8.61], [0.06, 1.6, 8.8], [5.93, 4.47, 8.73], [9.35, 9.17, 9.04], [3.05, 2.94, 8.87], [9.17, 2.77, 8.87], [3.1, 9.03, 8.35], [6.03, 1.47, 8.48], [11.92, 4.57, 8.59], [0.69, 10.15, 9.43], [5.76, 7.37, 8.63], [3.47, 4.73, 8.99], [9.76, 1.13, 9.04], [8.44, 10.63, 9.07], [2.39, 7.2, 9.09], [4.72, 8.54, 9.36], [7.38, 2.68, 8.9], [1.11, 3.48, 9.36], [11.03, 9.41, 9.56], [0.58, 11.78, 9.91], [5.48, 0.47, 9.89], [6.52, 6.38, 9.93], [11.26, 5.71, 9.83], [8.96, 5.95, 10.18], [3.12, 0.08, 9.94], [9.02, 11.94, 10.09], [2.94, 5.94, 10.17], [8.68, 8.31, 10.49], [9.31, 3.62, 10.49], [2.22, 9.74, 10.45], [3.35, 2.39, 10.57], [6.37, 10.2, 11.06], [0.38, 7.73, 11.15], [5.65, 4.16, 11.06], [11.59, 1.82, 11.11], [1.75, 5.37, 11.34], [10.18, 11.38, 11.34], [4.16, 6.53, 11.31], [7.82, 0.64, 11.27], [1.49, 2.99, 11.72], [10.5, 8.95, 11.82], [4.47, 9.03, 11.57], [7.47, 2.96, 11.74], [5.96, 6.0, 11.67], [5.99, 0.0, 11.62], [11.97, 5.99, 11.67], [11.98, 0.04, 11.72], [10.47, 3.02, 11.71], [1.44, 8.95, 11.8], [7.48, 8.98, 11.67], [4.51, 2.98, 11.73], [10.19, 6.59, 12.06], [1.76, 0.62, 12.09], [7.78, 5.38, 12.04], [4.2, 11.36, 12.01], [5.64, 1.78, 12.35], [11.58, 4.23, 12.31], [6.32, 7.79, 12.29], [0.32, 10.18, 12.37], [3.36, 3.6, 12.9], [2.63, 8.38, 12.9], [9.35, 2.39, 12.9], [8.62, 9.59, 12.9], [3.0, 5.99, 13.19], [8.99, 0.0, 13.19], [3.0, 0.0, 13.19], [8.99, 5.99, 13.19], [11.37, 0.37, 13.47], [6.6, 11.61, 13.47], [5.38, 5.62, 13.47], [0.61, 6.36, 13.47], [7.2, 3.36, 14.08], [4.78, 9.35, 14.08], [10.77, 8.62, 14.08], [1.21, 2.63, 14.08], [8.38, 7.2, 14.31], [2.39, 10.77, 14.31], [3.6, 1.21, 14.31], [9.59, 4.78, 14.31], [0.0, 4.49, 14.68], [5.99, 1.5, 14.68], [5.99, 7.49, 14.68], [0.0, 10.48, 14.68], [3.0, 3.0, 14.68], [8.99, 8.99, 14.68], [3.0, 8.99, 14.68], [8.99, 3.0, 14.68], [0.0, 7.49, 14.68], [5.99, 10.48, 14.68], [5.99, 4.49, 14.68], [0.0, 1.5, 14.68], [9.59, 10.77, 15.05], [3.6, 7.2, 15.05], [2.39, 4.78, 15.05], [8.38, 1.21, 15.05], [10.77, 2.63, 15.29], [1.21, 8.62, 15.29], [7.2, 9.35, 15.29], [4.78, 3.36, 15.29], [6.6, 5.62, 15.9], [11.37, 6.36, 15.9], [0.61, 0.37, 15.9], [5.38, 11.61, 15.9], [3.0, 0.0, 16.18], [8.99, 5.99, 16.18], [3.0, 5.99, 16.18], [8.99, 0.0, 16.18], [2.63, 2.39, 16.47], [3.36, 9.59, 16.47], [8.62, 3.6, 16.47], [9.35, 8.38, 16.47], [0.37, 4.21, 17.07], [6.36, 1.78, 17.07], [11.61, 10.2, 17.07], [5.62, 7.77, 17.07], [7.77, 11.37, 17.31], [4.21, 5.38, 17.31], [10.2, 0.61, 17.31], [1.78, 6.6, 17.31], [7.49, 8.99, 17.68], [4.49, 3.0, 17.68], [10.48, 3.0, 17.68], [1.5, 8.99, 17.68], [0.0, 0.0, 17.68], [0.0, 5.99, 17.68], [5.99, 0.0, 17.68], [5.99, 5.99, 17.68], [4.49, 8.99, 17.68], [7.49, 3.0, 17.68], [1.5, 3.0, 17.68], [10.48, 8.99, 17.68], [4.21, 0.61, 18.05], [7.77, 6.6, 18.05], [1.78, 11.37, 18.05], [10.2, 5.38, 18.05], [11.61, 7.77, 18.28], [5.62, 10.2, 18.28], [0.37, 1.78, 18.28], [6.36, 4.21, 18.28], [9.35, 9.59, 18.89], [8.62, 2.39, 18.89], [3.36, 8.38, 18.89], [2.63, 3.6, 18.89], [8.99, 0.0, 19.18], [3.0, 5.99, 19.18], [8.99, 5.99, 19.18], [3.0, 0.0, 19.18], [5.38, 6.36, 19.46], [0.61, 5.62, 19.46], [11.37, 11.61, 19.46], [6.6, 0.37, 19.46], [1.21, 9.35, 20.07], [10.77, 3.36, 20.07], [4.78, 2.63, 20.07], [7.2, 8.62, 20.07], [2.39, 1.21, 20.3], [8.38, 4.78, 20.3], [9.59, 7.2, 20.3], [3.6, 10.77, 20.3], [5.99, 10.48, 20.67], [0.0, 7.49, 20.67], [0.0, 1.5, 20.67], [5.99, 4.49, 20.67], [8.99, 8.99, 20.67], [3.0, 3.0, 20.67], [8.99, 3.0, 20.67], [3.0, 8.99, 20.67], [5.99, 1.5, 20.67], [0.0, 4.49, 20.67], [0.0, 10.48, 20.67], [5.99, 7.49, 20.67], [3.6, 4.78, 21.04], [9.59, 1.21, 21.04], [8.38, 10.77, 21.04], [2.39, 7.2, 21.04], [4.78, 8.62, 21.28], [7.2, 2.63, 21.28], [1.21, 3.36, 21.28], [10.77, 9.35, 21.28], [0.61, 11.61, 21.89], [5.38, 0.37, 21.89], [6.6, 6.36, 21.89], [11.37, 5.62, 21.89], [8.99, 5.99, 22.17], [3.0, 0.0, 22.17], [8.99, 0.0, 22.17], [3.0, 5.99, 22.17], [8.62, 8.38, 22.46], [9.35, 3.6, 22.46], [2.63, 9.59, 22.46], [3.36, 2.39, 22.46], [6.33, 10.18, 23.0], [0.34, 7.79, 23.02], [5.65, 4.21, 23.02], [11.64, 1.78, 23.07], [1.77, 5.4, 23.32], [10.22, 11.41, 23.32], [4.21, 6.59, 23.31], [7.77, 0.62, 23.27], [1.52, 3.02, 23.67], [10.48, 8.98, 23.65], [4.48, 8.97, 23.68], [7.48, 3.0, 23.65], [5.96, 5.99, 23.7], [5.97, 11.98, 23.64], [0.02, 6.0, 23.69], [0.04, 11.97, 23.67], [10.52, 3.0, 23.62], [1.48, 8.98, 23.64], [7.45, 8.98, 23.62], [4.51, 3.01, 23.62], [10.19, 6.6, 24.05], [1.78, 0.56, 24.06], [7.78, 5.39, 24.04], [4.18, 11.4, 24.04], [5.63, 1.8, 24.24], [11.6, 4.21, 24.3], [6.35, 7.78, 24.31], [0.35, 10.18, 24.29], [3.38, 3.64, 24.79], [2.6, 8.35, 24.8], [9.39, 2.33, 24.78], [8.62, 9.63, 24.75], [2.98, 6.0, 25.41], [8.97, 0.01, 25.15], [2.99, 11.97, 25.28], [8.99, 5.96, 25.21], [11.39, 0.29, 25.67], [6.6, 11.61, 25.34], [5.4, 5.59, 25.45], [0.53, 6.41, 25.47], [7.21, 3.31, 26.05], [4.72, 9.54, 26.07], [10.73, 8.74, 26.18], [1.22, 2.52, 26.01], [8.58, 7.23, 26.35], [2.32, 10.7, 26.31], [3.62, 1.27, 26.29], [9.44, 4.71, 26.37], [0.02, 4.56, 26.67], [5.86, 1.52, 26.57], [5.89, 7.43, 26.71], [0.17, 10.39, 26.67], [3.07, 3.05, 26.48], [8.85, 9.05, 26.45], [2.94, 8.94, 26.5], [9.04, 2.93, 26.45], [11.91, 7.48, 26.77], [6.12, 10.45, 26.58], [6.03, 4.48, 26.71], [11.9, 1.62, 26.67], [9.15, 10.76, 27.05], [3.74, 7.38, 26.96], [2.21, 4.59, 26.95], [8.41, 1.3, 26.99], [10.71, 2.71, 27.24], [1.24, 8.57, 27.21], [7.17, 9.16, 27.06], [4.76, 3.37, 27.18], [6.79, 5.61, 27.8], [11.17, 6.31, 27.84], [6.42, 11.64, 27.86], [8.92, 6.14, 28.23], [8.2, 11.89, 28.05], [8.52, 7.6, 29.66], [1.59, 7.4, 53.61], [10.45, 4.29, 53.52], [0.42, 8.34, 51.6], [11.64, 3.3, 51.53], [2.99, 5.91, 52.1], [10.45, 1.22, 50.55], [1.62, 10.42, 50.53], [1.53, 4.5, 50.27], [10.52, 7.16, 50.27], [3.04, 2.81, 48.92], [3.03, 8.85, 48.92], [0.05, 11.82, 48.92], [1.44, 7.25, 47.54], [10.62, 4.43, 47.52], [10.42, 10.42, 47.35], [1.62, 1.26, 47.34], [0.04, 8.84, 45.95], [0.03, 2.84, 45.95], [3.03, 5.84, 45.95], [10.42, 1.26, 44.57], [1.63, 10.42, 44.55], [1.43, 4.43, 44.38], [10.61, 7.25, 44.37], [3.03, 2.85, 42.98], [3.03, 8.83, 42.98], [0.03, 11.83, 42.98], [1.44, 7.25, 41.6], [10.62, 4.43, 41.58], [10.42, 10.42, 41.41], [1.62, 1.26, 41.4], [0.04, 8.84, 40.01], [0.03, 2.84, 40.01], [3.03, 5.84, 40.01], [10.42, 1.26, 38.63], [1.63, 10.42, 38.61], [1.43, 4.43, 38.44], [10.61, 7.25, 38.43], [3.03, 2.85, 37.05], [3.03, 8.83, 37.04], [0.03, 11.83, 37.04], [1.44, 7.25, 35.66], [10.62, 4.43, 35.64], [10.42, 10.42, 35.47], [1.62, 1.26, 35.46], [11.94, 8.78, 34.09], [0.1, 2.91, 34.11], [3.01, 5.81, 34.07], [10.62, 1.17, 32.85], [1.55, 10.46, 32.78], [1.43, 4.42, 32.4], [10.63, 7.22, 32.44], [8.77, 2.5, 31.78], [9.02, 8.72, 30.93], [0.1, 11.88, 31.03], [10.45, 10.56, 29.59], [1.5, 1.12, 29.21], [7.58, 7.4, 53.61], [4.46, 4.29, 53.52], [6.41, 8.34, 51.6], [5.65, 3.3, 51.53], [8.98, 5.91, 52.1], [4.46, 1.22, 50.55], [7.61, 10.42, 50.53], [7.52, 4.5, 50.27], [4.53, 7.16, 50.27], [9.03, 2.81, 48.92], [9.02, 8.85, 48.92], [6.04, 11.82, 48.92], [7.43, 7.25, 47.54], [4.63, 4.43, 47.52], [4.43, 10.42, 47.35], [7.61, 1.26, 47.34], [6.03, 8.84, 45.95], [6.02, 2.84, 45.95], [9.02, 5.84, 45.95], [4.43, 1.26, 44.57], [7.62, 10.42, 44.55], [7.42, 4.43, 44.38], [4.62, 7.25, 44.37], [9.02, 2.85, 42.98], [9.02, 8.83, 42.98], [6.02, 11.83, 42.98], [7.43, 7.25, 41.6], [4.63, 4.43, 41.58], [4.43, 10.42, 41.41], [7.61, 1.26, 41.4], [6.03, 8.84, 40.01], [6.02, 2.84, 40.01], [9.02, 5.84, 40.01], [4.43, 1.26, 38.63], [7.62, 10.42, 38.61], [7.42, 4.43, 38.44], [4.62, 7.25, 38.43], [9.02, 2.85, 37.05], [9.02, 8.83, 37.04], [6.02, 11.83, 37.04], [7.43, 7.25, 35.66], [4.63, 4.43, 35.64], [4.43, 10.42, 35.47], [7.61, 1.26, 35.46], [6.02, 8.79, 34.06], [6.01, 2.86, 34.06], [9.06, 5.91, 34.08], [4.4, 1.21, 32.74], [7.64, 10.27, 32.63], [7.43, 4.54, 32.51], [4.59, 7.15, 32.45], [2.64, 2.41, 31.2], [3.3, 9.15, 31.46], [5.96, 11.69, 31.17], [4.51, 10.23, 29.57], [7.31, 1.57, 29.96]], "relaxed_positions_A": [[3.44, 8.16, 6.87], [3.05, 6.22, 7.15], [8.24, 7.06, 7.53], [5.26, 6.11, 7.52], [0.71, 5.68, 7.46], [6.47, 0.23, 7.41], [1.26, 9.34, 8.05], [10.67, 3.39, 8.12], [4.76, 2.68, 8.21], [7.06, 8.28, 7.79], [2.22, 1.45, 8.36], [8.18, 5.45, 8.07], [9.74, 7.79, 7.96], [3.8, 10.69, 8.46], [6.05, 10.54, 8.55], [0.18, 7.47, 8.61], [0.06, 1.6, 8.8], [5.93, 4.47, 8.73], [9.35, 9.17, 9.04], [3.05, 2.94, 8.87], [9.17, 2.77, 8.87], [3.1, 9.03, 8.35], [6.03, 1.47, 8.48], [11.92, 4.57, 8.59], [0.69, 10.15, 9.43], [5.76, 7.37, 8.63], [3.47, 4.73, 8.99], [9.76, 1.13, 9.04], [8.44, 10.63, 9.07], [2.39, 7.2, 9.09], [4.72, 8.54, 9.36], [7.38, 2.68, 8.9], [1.11, 3.48, 9.36], [11.03, 9.41, 9.56], [0.58, 11.78, 9.91], [5.48, 0.47, 9.89], [6.52, 6.38, 9.93], [11.26, 5.71, 9.83], [8.96, 5.95, 10.18], [3.12, 0.08, 9.94], [9.02, 11.94, 10.09], [2.94, 5.94, 10.17], [8.68, 8.31, 10.49], [9.31, 3.62, 10.49], [2.22, 9.74, 10.45], [3.35, 2.39, 10.57], [6.37, 10.2, 11.06], [0.38, 7.73, 11.15], [5.65, 4.16, 11.06], [11.59, 1.82, 11.11], [1.75, 5.37, 11.34], [10.18, 11.38, 11.34], [4.16, 6.53, 11.31], [7.82, 0.64, 11.27], [1.49, 2.99, 11.72], [10.5, 8.95, 11.82], [4.47, 9.03, 11.57], [7.47, 2.96, 11.74], [5.96, 6.0, 11.67], [5.99, 0.0, 11.62], [11.97, 5.99, 11.67], [11.98, 0.04, 11.72], [10.47, 3.02, 11.71], [1.44, 8.95, 11.8], [7.48, 8.98, 11.67], [4.51, 2.98, 11.73], [10.19, 6.59, 12.06], [1.76, 0.62, 12.09], [7.78, 5.38, 12.04], [4.2, 11.36, 12.01], [5.64, 1.78, 12.35], [11.58, 4.23, 12.31], [6.32, 7.79, 12.29], [0.32, 10.18, 12.37], [3.36, 3.6, 12.9], [2.63, 8.38, 12.9], [9.35, 2.39, 12.9], [8.62, 9.59, 12.9], [3.0, 5.99, 13.19], [8.99, 0.0, 13.19], [3.0, 0.0, 13.19], [8.99, 5.99, 13.19], [11.37, 0.37, 13.47], [6.6, 11.61, 13.47], [5.38, 5.62, 13.47], [0.61, 6.36, 13.47], [7.2, 3.36, 14.08], [4.78, 9.35, 14.08], [10.77, 8.62, 14.08], [1.21, 2.63, 14.08], [8.38, 7.2, 14.31], [2.39, 10.77, 14.31], [3.6, 1.21, 14.31], [9.59, 4.78, 14.31], [0.0, 4.49, 14.68], [5.99, 1.5, 14.68], [5.99, 7.49, 14.68], [0.0, 10.48, 14.68], [3.0, 3.0, 14.68], [8.99, 8.99, 14.68], [3.0, 8.99, 14.68], [8.99, 3.0, 14.68], [0.0, 7.49, 14.68], [5.99, 10.48, 14.68], [5.99, 4.49, 14.68], [0.0, 1.5, 14.68], [9.59, 10.77, 15.05], [3.6, 7.2, 15.05], [2.39, 4.78, 15.05], [8.38, 1.21, 15.05], [10.77, 2.63, 15.29], [1.21, 8.62, 15.29], [7.2, 9.35, 15.29], [4.78, 3.36, 15.29], [6.6, 5.62, 15.9], [11.37, 6.36, 15.9], [0.61, 0.37, 15.9], [5.38, 11.61, 15.9], [3.0, 0.0, 16.18], [8.99, 5.99, 16.18], [3.0, 5.99, 16.18], [8.99, 0.0, 16.18], [2.63, 2.39, 16.47], [3.36, 9.59, 16.47], [8.62, 3.6, 16.47], [9.35, 8.38, 16.47], [0.37, 4.21, 17.07], [6.36, 1.78, 17.07], [11.61, 10.2, 17.07], [5.62, 7.77, 17.07], [7.77, 11.37, 17.31], [4.21, 5.38, 17.31], [10.2, 0.61, 17.31], [1.78, 6.6, 17.31], [7.49, 8.99, 17.68], [4.49, 3.0, 17.68], [10.48, 3.0, 17.68], [1.5, 8.99, 17.68], [0.0, 0.0, 17.68], [0.0, 5.99, 17.68], [5.99, 0.0, 17.68], [5.99, 5.99, 17.68], [4.49, 8.99, 17.68], [7.49, 3.0, 17.68], [1.5, 3.0, 17.68], [10.48, 8.99, 17.68], [4.21, 0.61, 18.05], [7.77, 6.6, 18.05], [1.78, 11.37, 18.05], [10.2, 5.38, 18.05], [11.61, 7.77, 18.28], [5.62, 10.2, 18.28], [0.37, 1.78, 18.28], [6.36, 4.21, 18.28], [9.35, 9.59, 18.89], [8.62, 2.39, 18.89], [3.36, 8.38, 18.89], [2.63, 3.6, 18.89], [8.99, 0.0, 19.18], [3.0, 5.99, 19.18], [8.99, 5.99, 19.18], [3.0, 0.0, 19.18], [5.38, 6.36, 19.46], [0.61, 5.62, 19.46], [11.37, 11.61, 19.46], [6.6, 0.37, 19.46], [1.21, 9.35, 20.07], [10.77, 3.36, 20.07], [4.78, 2.63, 20.07], [7.2, 8.62, 20.07], [2.39, 1.21, 20.3], [8.38, 4.78, 20.3], [9.59, 7.2, 20.3], [3.6, 10.77, 20.3], [5.99, 10.48, 20.67], [0.0, 7.49, 20.67], [0.0, 1.5, 20.67], [5.99, 4.49, 20.67], [8.99, 8.99, 20.67], [3.0, 3.0, 20.67], [8.99, 3.0, 20.67], [3.0, 8.99, 20.67], [5.99, 1.5, 20.67], [0.0, 4.49, 20.67], [0.0, 10.48, 20.67], [5.99, 7.49, 20.67], [3.6, 4.78, 21.04], [9.59, 1.21, 21.04], [8.38, 10.77, 21.04], [2.39, 7.2, 21.04], [4.78, 8.62, 21.28], [7.2, 2.63, 21.28], [1.21, 3.36, 21.28], [10.77, 9.35, 21.28], [0.61, 11.61, 21.89], [5.38, 0.37, 21.89], [6.6, 6.36, 21.89], [11.37, 5.62, 21.89], [8.99, 5.99, 22.17], [3.0, 0.0, 22.17], [8.99, 0.0, 22.17], [3.0, 5.99, 22.17], [8.62, 8.38, 22.46], [9.35, 3.6, 22.46], [2.63, 9.59, 22.46], [3.36, 2.39, 22.46], [6.33, 10.18, 23.02], [0.34, 7.78, 23.03], [5.65, 4.2, 23.02], [11.64, 1.78, 23.09], [1.77, 5.4, 23.32], [10.22, 11.41, 23.32], [4.21, 6.59, 23.31], [7.77, 0.61, 23.28], [1.52, 3.04, 23.66], [10.48, 8.98, 23.64], [4.48, 8.97, 23.67], [7.48, 2.99, 23.64], [5.96, 5.99, 23.69], [5.96, 11.97, 23.64], [0.01, 6.01, 23.7], [0.04, 11.96, 23.66], [10.51, 3.01, 23.62], [1.48, 8.98, 23.63], [7.45, 8.97, 23.62], [4.51, 3.01, 23.62], [10.19, 6.6, 24.06], [1.77, 0.55, 24.07], [7.78, 5.39, 24.05], [4.18, 11.4, 24.05], [5.63, 1.79, 24.24], [11.59, 4.21, 24.31], [6.36, 7.78, 24.32], [0.35, 10.18, 24.28], [3.38, 3.64, 24.79], [2.6, 8.36, 24.8], [9.4, 2.33, 24.79], [8.62, 9.63, 24.76], [2.98, 6.0, 25.41], [8.95, -0.0, 25.16], [2.99, 11.97, 25.29], [8.99, 5.97, 25.21], [11.36, 0.27, 25.63], [6.6, 11.61, 25.35], [5.4, 5.59, 25.46], [0.53, 6.42, 25.48], [7.2, 3.31, 26.05], [4.72, 9.54, 26.1], [10.73, 8.74, 26.21], [1.22, 2.51, 26.01], [8.58, 7.24, 26.36], [2.32, 10.71, 26.32], [3.62, 1.28, 26.3], [9.43, 4.71, 26.38], [0.02, 4.57, 26.7], [5.85, 1.52, 26.57], [5.89, 7.43, 26.72], [0.19, 10.39, 26.65], [3.07, 3.05, 26.48], [8.86, 9.06, 26.46], [2.95, 8.94, 26.49], [9.01, 2.94, 26.45], [11.91, 7.48, 26.78], [6.12, 10.45, 26.6], [6.02, 4.49, 26.71], [11.82, 1.66, 26.52], [9.16, 10.77, 27.08], [3.74, 7.38, 26.96], [2.21, 4.59, 26.94], [8.4, 1.31, 26.99], [10.69, 2.71, 27.23], [1.24, 8.57, 27.21], [7.17, 9.16, 27.08], [4.76, 3.37, 27.19], [6.79, 5.62, 27.81], [11.17, 6.31, 27.85], [6.42, 11.65, 27.88], [8.92, 6.14, 28.24], [8.19, 11.9, 28.06], [8.57, 7.59, 29.71], [1.64, 7.39, 53.72], [10.5, 4.28, 53.63], [0.47, 8.33, 51.71], [11.69, 3.29, 51.64], [3.04, 5.9, 52.21], [10.5, 1.21, 50.67], [1.67, 10.41, 50.64], [1.58, 4.49, 50.38], [10.57, 7.16, 50.39], [3.09, 2.8, 49.03], [3.08, 8.84, 49.04], [0.1, 11.81, 49.03], [1.49, 7.24, 47.65], [10.66, 4.42, 47.63], [10.47, 10.41, 47.46], [1.67, 1.25, 47.45], [0.08, 8.83, 46.07], [0.08, 2.83, 46.06], [3.08, 5.83, 46.06], [10.47, 1.25, 44.68], [1.68, 10.41, 44.66], [1.48, 4.42, 44.49], [10.66, 7.24, 44.48], [3.08, 2.84, 43.1], [3.08, 8.82, 43.09], [0.08, 11.82, 43.09], [1.49, 7.24, 41.71], [10.66, 4.42, 41.69], [10.47, 10.41, 41.52], [1.67, 1.25, 41.51], [0.08, 8.83, 40.13], [0.08, 2.83, 40.13], [3.08, 5.83, 40.12], [10.47, 1.25, 38.74], [1.68, 10.41, 38.72], [1.48, 4.42, 38.56], [10.66, 7.24, 38.54], [3.08, 2.84, 37.16], [3.08, 8.82, 37.16], [0.08, 11.82, 37.16], [1.49, 7.24, 35.77], [10.66, 4.42, 35.76], [10.47, 10.41, 35.59], [1.67, 1.25, 35.57], [11.98, 8.75, 34.19], [0.14, 2.9, 34.21], [3.06, 5.81, 34.19], [10.67, 1.15, 32.96], [1.57, 10.44, 32.89], [1.51, 4.41, 32.53], [10.67, 7.2, 32.54], [8.81, 2.43, 31.86], [9.09, 8.71, 30.96], [0.17, 11.9, 31.12], [10.54, 10.56, 29.67], [1.56, 1.25, 29.42], [7.63, 7.39, 53.72], [4.51, 4.28, 53.63], [6.46, 8.33, 51.71], [5.7, 3.29, 51.64], [9.03, 5.9, 52.21], [4.51, 1.21, 50.67], [7.66, 10.41, 50.64], [7.57, 4.49, 50.38], [4.58, 7.16, 50.39], [9.08, 2.8, 49.03], [9.07, 8.84, 49.04], [6.09, 11.81, 49.03], [7.48, 7.24, 47.65], [4.67, 4.42, 47.63], [4.48, 10.41, 47.46], [7.66, 1.25, 47.45], [6.07, 8.83, 46.07], [6.07, 2.83, 46.06], [9.07, 5.83, 46.06], [4.48, 1.25, 44.68], [7.67, 10.41, 44.66], [7.47, 4.42, 44.49], [4.67, 7.24, 44.48], [9.07, 2.84, 43.1], [9.07, 8.82, 43.09], [6.07, 11.82, 43.09], [7.48, 7.24, 41.71], [4.67, 4.42, 41.69], [4.48, 10.41, 41.52], [7.66, 1.25, 41.51], [6.07, 8.83, 40.13], [6.07, 2.83, 40.13], [9.07, 5.83, 40.12], [4.48, 1.25, 38.74], [7.67, 10.41, 38.72], [7.47, 4.42, 38.56], [4.67, 7.24, 38.54], [9.07, 2.84, 37.16], [9.07, 8.82, 37.16], [6.07, 11.82, 37.16], [7.48, 7.24, 35.77], [4.67, 4.42, 35.76], [4.48, 10.41, 35.59], [7.66, 1.25, 35.57], [6.08, 8.8, 34.14], [6.06, 2.85, 34.18], [9.11, 5.89, 34.19], [4.49, 1.16, 32.9], [7.71, 10.25, 32.68], [7.49, 4.51, 32.63], [4.62, 7.16, 32.55], [2.75, 2.38, 31.4], [3.36, 9.19, 31.59], [6.02, 11.69, 31.26], [4.57, 10.23, 29.66], [7.33, 1.59, 30.01]], "largest_force_eV_per_A": 0.041}, "notes_on_the_results": {"warnings": ["Y₃Al₅O₁₂'s bare levels, and so the dipole, are those of its partly filled plane, and may be far from a real surface's. So may the line-up, where the crystals hardly bond.", "ZnGa₂Te₄'s bare levels, and so the dipole, are those of its partly filled plane, and may be far from a real surface's. So may the line-up, where the crystals hardly bond.", "The joined cell has rearranged, moving an atom of O in Y₃Al₅O₁₂ by 1.7 Å, and another search could end elsewhere.", "The crystals have begun to react or mix, and the values include that. These atoms have lost at least half of their shortest bonds to their own crystal, and are bonded to the other: 1 O of Y₃Al₅O₁₂ (from Al to Ga)."]}, "run_times": ["structure search with the learned potential PET-MAD and D3 (392 atoms): 2,142 s on 16 vCPUs (AMD EPYC).", "r²SCAN+rVV10 potentials and edges of a bulk crystal in our DFT code, 2 runs (7 to 80 atoms): 7 to 13 s each on 16 vCPUs (AMD EPYC).", "HSE06 band edges of a bulk crystal in our DFT code (80 atoms): 28 s on 60 vCPUs (AMD EPYC).", "HSE06 band edges of a bulk crystal in our DFT code (7 atoms): 13 s on 16 vCPUs (AMD EPYC).", "r²SCAN+rVV10 relaxation of a slab in our DFT code (392 atoms): 2,850 s on 60 vCPUs (AMD EPYC).", "r²SCAN+rVV10 single point of a slab in our DFT code (392 atoms): 594 s on 60 vCPUs (Intel Xeon).", "r²SCAN+rVV10 relaxation of a slab in our DFT code, 2 runs (112 to 280 atoms): 238 to 472 s each on 16 vCPUs (Intel Xeon).", "r²SCAN+rVV10 single point of a slab in our DFT code, 2 runs (112 to 280 atoms): 159 to 180 s each on 16 vCPUs (Intel Xeon)."]}